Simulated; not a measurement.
{"series": "Adsorption of trimethylsilyl compounds, Me3SiX, on amorphous SiO₂ with 4.1 Si–CH₃ per nm², beyond DFT", "what_changes": "the group X", "about": "These values are gathered from the members' own records, and the series may have further members that aren't given here. A pair of members is compared in the methods that have both. The methods disagree on it if two put it in opposite orders, each by more than any stated margin, and it's otherwise too close to tell if one is within that margin. Signs are counted likewise. A percentage is null where the mean size is within the margin. Agreement between methods doesn't show that they're right.", "quantities": [{"quantity": "adsorption energy, in eV", "methods_and_checks": ["Plane-wave PAW DFT, with one adsorbate in a periodic slab's cell. A learned potential proposed the poses, r²SCAN+rVV10 relaxed the best, and the other functionals took its lowest structure, which they relaxed again on metals and left as it was elsewhere, so another form may be lower in them. Each value is for the lowest structure found in which the adsorbate stays whole, counted from the clean slab and the free adsorbate, and is negative for binding. A member that reacted in every start, or in effect in its lowest structure, is missing. Reactions weren't searched for and no barrier was calculated, so a member with no remark on a lower product may be only metastable too. Members can also differ in their cell, as each one's coverage shows, and unlike surfaces in their slab's thickness and in how fully they're ended. The methods beyond DFT are single points on r²SCAN+rVV10's structures. The RPA takes the whole slab and PBEsol's orbitals, and rSE adds renormalised single excitations. A CCSD(T)-corrected value is RPA+rSE's on the slab, or failing that r²SCAN+rVV10's, plus CCSD(T)'s difference from it on a capped cluster."], "members": [{"member": "SiMe3Cl", "note": "0.7 per nm²; no bond to the surface, reaching below the outermost atoms; in r²SCAN+rVV10 its class is unchecked against measurements; in CCSD(T) its class is unchecked against measurements", "CCSD(T)-corrected": -0.41, "RPA+rSE": -0.42, "RPA": -0.32, "r²SCAN+rVV10": -0.44, "rev-vdW-DF2": -0.42, "RPBE-D3": -0.5, "HSE06-D3": -0.57, "ωB97M-V": -0.5}, {"member": "SiMe3(OMe)", "note": "0.7 per nm²; no bond to the surface, reaching below the outermost atoms; in r²SCAN+rVV10 its class is unchecked against measurements; in CCSD(T) its class is unchecked against measurements; a value beyond DFT has a doubt", "CCSD(T)-corrected": -0.51, "RPA+rSE": -0.56, "RPA": -0.36, "r²SCAN+rVV10": -0.56, "rev-vdW-DF2": -0.51, "RPBE-D3": -0.55, "HSE06-D3": -0.68, "ωB97M-V": -0.68}, {"member": "SiMe3(NMe2)", "note": "0.7 per nm²; no bond to the surface, reaching below the outermost atoms; in r²SCAN+rVV10 its class is unchecked against measurements; in CCSD(T) its class is unchecked against measurements", "CCSD(T)-corrected": -0.54, "RPA+rSE": -0.57, "RPA": -0.43, "r²SCAN+rVV10": -0.61, "rev-vdW-DF2": -0.58, "RPBE-D3": -0.65, "HSE06-D3": -0.72, "ωB97M-V": -0.68}], "agreement": {"margin": 0.05, "all methods": {"on_each_member's_sign": {"agree": 3, "disagree": 0}, "on_each_pair's_order": {"agree": 1, "disagree": 0, "too_close_to_tell": 2}}, "RPA+rSE against CCSD(T)-corrected": {"on_each_member's_sign": {"agree": 3, "disagree": 0}, "on_each_pair's_order": {"agree": 2, "disagree": 0, "too_close_to_tell": 1}, "mean_difference": -0.03, "mean_absolute_difference_as_percent_of_the_mean_size": 6.2, "mean_absolute_difference_in_changes_between_members_as_percent_of_their_mean_size": 30.8}, "RPA against CCSD(T)-corrected": {"on_each_member's_sign": {"agree": 3, "disagree": 0}, "on_each_pair's_order": {"agree": 1, "disagree": 0, "too_close_to_tell": 2}, "mean_difference": 0.117, "mean_absolute_difference_as_percent_of_the_mean_size": 24.0, "mean_absolute_difference_in_changes_between_members_as_percent_of_their_mean_size": 46.2}, "r²SCAN+rVV10 against CCSD(T)-corrected": {"on_each_member's_sign": {"agree": 3, "disagree": 0}, "on_each_pair's_order": {"agree": 2, "disagree": 0, "too_close_to_tell": 1}, "mean_difference": -0.05, "mean_absolute_difference_as_percent_of_the_mean_size": 10.3, "mean_absolute_difference_in_changes_between_members_as_percent_of_their_mean_size": 30.8}, "rev-vdW-DF2 against CCSD(T)-corrected": {"on_each_member's_sign": {"agree": 3, "disagree": 0}, "on_each_pair's_order": {"agree": 2, "disagree": 0, "too_close_to_tell": 1}, "mean_difference": -0.0167, "mean_absolute_difference_as_percent_of_the_mean_size": 3.4, "mean_absolute_difference_in_changes_between_members_as_percent_of_their_mean_size": 30.8}, "RPBE-D3 against CCSD(T)-corrected": {"on_each_member's_sign": {"agree": 3, "disagree": 0}, "on_each_pair's_order": {"agree": 1, "disagree": 0, "too_close_to_tell": 2}, "mean_difference": -0.08, "mean_absolute_difference_as_percent_of_the_mean_size": 16.4, "mean_absolute_difference_in_changes_between_members_as_percent_of_their_mean_size": 53.8}, "HSE06-D3 against CCSD(T)-corrected": {"on_each_member's_sign": {"agree": 3, "disagree": 0}, "on_each_pair's_order": {"agree": 2, "disagree": 0, "too_close_to_tell": 1}, "mean_difference": -0.17, "mean_absolute_difference_as_percent_of_the_mean_size": 34.9, "mean_absolute_difference_in_changes_between_members_as_percent_of_their_mean_size": 15.4}, "ωB97M-V against CCSD(T)-corrected": {"on_each_member's_sign": {"agree": 3, "disagree": 0}, "on_each_pair's_order": {"agree": 2, "disagree": 0, "too_close_to_tell": 1}, "mean_difference": -0.133, "mean_absolute_difference_as_percent_of_the_mean_size": 27.4, "mean_absolute_difference_in_changes_between_members_as_percent_of_their_mean_size": 61.5}}}]}